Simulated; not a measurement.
{"material": "Fm-3m CaF₂(110) on Fd-3m Co₃O₄(110)", "family": "junctions of semiconductors and insulators", "design": {"substrate": "Co3O4", "film": "CaF2", "fit": 1}, "method": "One abrupt interface between two stoichiometric slabs in vacuum, at 0 K, with the film strained to the substrate. Indices are on the axes of each space group's standard setting. Each crystal was relaxed beforehand in r²SCAN+rVV10 in VASP. The learned potential PET-MAD ranked its faces and endings, and with D3 chose the arrangement, and but for magnetic metals and some other magnets set the film's thinning and inner displacements and each slab's far face, which DFT holds as they are. r²SCAN+rVV10 in our DFT code (PAW, 480 eV, dipole correction) relaxed up to 6 Å on each side of the interface, and the same atoms of each slab alone, for up to three pairs of endings. The values are those of the pair with the highest work of separation less the cost of its two cuts, which is the potential's less what the bare slabs gain in DFT. Band edges are those of the unstrained bulk crystals in HSE06, plus any spin–orbit shift from r²SCAN in VASP, lined up by the atoms' potentials in each slab's middle, and followed to the interface along any field there.", "check_against_measurements": {"summary": "The valence offsets were compared with published measurements on 103 pairs, whatever face was measured, and the conduction offsets on 40, many of them derived from measured gaps. They were 0.91 and 0.93 eV off (root mean square). Half of the valence offsets were within 0.38 eV, but 19 missed by over 1 eV, and the worst by 3.9 eV. Sorted afterwards, those with a face that is said to be made neutral by a partly filled plane, or with a warning of a field, did no better than predicting no change, and those with a gap of over 6 eV were about 1.2 eV off. The work and the dipole are unchecked. About a fifth of the library was added after this comparison: most of its magnets, ordered alloys and semimetals, every crystal of over 24 atoms, and those with Pr, Nd or a noble gas.", "properties": {"valence offset": {"bar": "missed, with a mean error in a change of 0.92 eV, against a bar of 0.35 and 1.76 for predicting no change", "least_change_taken_as_resolved": "0.95 eV"}, "conduction offset": {"bar": "missed, with a mean error in a change of 0.70 eV, against a bar of 0.35 and 1.42 for predicting no change", "least_change_taken_as_resolved": "0.95 eV"}}}, "known_limit": "Our DFT code often warns that a k-mesh, which is shifted off Γ, lacks the crystal's symmetry. For 107 bulk crystals with that warning, the HSE06 gaps were within 0.1 eV of VASP's. Its effect on the slabs is untested.", "warnings": ["HSE06 can miss a magnet's gap by over 1 eV. It makes those of iron(III)'s and chromium(III)'s oxides too wide, and those of manganese(II)'s compounds too narrow.", "Nothing tests how far the two crystals would react in time, or whether this interface could be grown. Other faces, endings or oxygen contents can give very different values."], "caution": "Some of these results are doubtful; see the notes after them.", "substrate": {"formula": "Co3O4", "space_group": "Fd-3m", "lattice_lengths_A": [8.024, 8.024, 8.024], "face": "(110)", "cells_in_the_ending": 1, "outer_planes_before_relaxing": "CoO₂, Co₄O₄ at 1.6 Å, Co₂O₄ at 3.0 Å (the cut goes through a plane of Co₂O₄, and leaves it partly filled, with CoO₂)", "on_the_relaxed_bare_face": "each element's outermost atom lies at a depth of 0.0 Å for O and 0.2 Å for Co", "space_group_note": "The group is that without the spins. The cell was relaxed in a magnetic order of lower symmetry.", "hse06_gap_eV": 3.2, "r2scan_rvv10_gap_without_spin_orbit_coupling_eV": 1.04, "spin_orbit_coupling_included": false, "bare_ionisation_energy_eV": 7.04, "bare_electron_affinity_eV": 3.84}, "film": {"formula": "CaF2", "space_group": "Fm-3m", "lattice_lengths_A": [5.427, 5.427, 5.427], "face": "(110)", "cells_in_the_ending": 1, "outer_planes_before_relaxing": "CaF₂, CaF₂ at 1.9 Å", "on_the_relaxed_bare_face": "each element's outermost atom lies at a depth of 0.0 Å for F and 0.2 Å for Ca", "note": "The lattice lengths are the unstrained crystal's, and the bare levels the strained film's.", "hse06_gap_eV": 9.49, "r2scan_rvv10_gap_without_spin_orbit_coupling_eV": 7.94, "spin_orbit_coupling_included": false, "bare_ionisation_energy_eV": 8.77, "bare_electron_affinity_eV": -0.72}, "fit": "2 cells of CaF₂(110) on 1 of Co₃O₄(110), with [001] along [1-10], in 45.5 Å² and 172 atoms; the film is strained by +4.5% and +4.5% in the plane and −3.9% along its normal", "values": {"valence_offset_eV": -3.59, "conduction_offset_eV": 2.7, "work_of_separation_J_per_m2": 1.2, "shortest_distance_across_A": 1.96, "interface_dipole_eV": -1.86, "alignment": "straddling (type I), with the lower conduction edge in Co₃O₄ and the higher valence edge in Co₃O₄"}, "standard_errors": {}, "definitions": {"valence_offset_eV": "The film's valence edge less the substrate's.", "conduction_offset_eV": "The film's conduction edge less the substrate's.", "work_of_separation_J_per_m2": "The energy to part the interface into two relaxed slabs, with the film still strained.", "shortest_distance_across_A": "The shortest distance between an atom of the substrate and one of the film.", "interface_dipole_eV": "How far joining raises the film's levels against the substrate's, from where a common vacuum level puts them."}, "search": ["the learned potential PET-MAD, with D3's dispersion, relaxed 32 placings, and has a work of separation of 1.09 J/m² for this one", "Co₃O₄ ends, before relaxing and in one cell of its face, in CoO₂, Co₄O₄ at 1.6 Å, Co₂O₄ at 3.0 Å (the cut goes through a plane of Co₂O₄, and leaves it partly filled, with CoO₂)", "CaF₂ ends, before relaxing and in one cell of its face, in CaF₂, CaF₂ at 1.9 Å", "the potential has no spin, and was given Ni in place of Co", "in the search, magnetic Co₃O₄ kept its bulk's structure throughout"], "other_endings": [], "bonding": "shortest distance across 1.96 Å (F–Co, the film's atom first); contacts within 1.17 times their covalent radii and 0.7 Å of both atoms' shortest: F–Co 4.4 per nm² at 1.96–1.97 Å, Ca–O 4.4 per nm² at 2.18–2.25 Å", "magnetism": ["bulk Co₃O₄ is antiferromagnetic, with 2.5 µB on Co, which came lowest from 2 collinear starts in VASP's r²SCAN before it was relaxed, by 16 meV for each magnetic atom; longer and non-collinear orders weren't tried, and the real crystal's may differ", "in our DFT code's spheres, which differ from VASP's, its magnetic atoms nearest the interface have 2.3 to 2.6 µB on Co, against 2.2 to 2.3 µB on Co at the bare face; inside the slab they have 2.3 µB on Co", "Co₃O₄'s cells are counted as magnetic ones, and its slab's moments needn't cancel", "with spins started as in the bulk, the joined cell has 4.0 µB, and its parts 4.0"], "moments_of_the_structures_atoms_bohr_magnetons": [0.51, 2.57, 0.15, 2.6, -2.31, -0.2, -0.2, 0.06, 0.22, 0.06, 0.22, -0.09, 0.08, 0.1, -0.01, 0.07, -0.05, 2.33, -2.32, 0.0, 0.0, -0.05, 0.05, -0.05, 0.05, -0.05, 0.05, 0.0, -0.0, 0.05, -0.05, 2.33, -2.33, 0.0, 0.0, -0.05, 0.05, -0.05, 0.05, -0.05, 0.05, 0.0, 0.0, 0.05, -0.05, 2.33, -2.33, 0.0, 0.0, -0.05, 0.05, -0.05, 0.05, -0.05, 0.05, -0.0, 0.0, 0.05, -0.05, 2.33, -2.33, 0.0, -0.0, -0.05, 0.05, -0.05, 0.05, -0.05, 0.05, -0.0, 0.0, 0.05, -0.05, 2.33, -2.33, 0.0, 0.0, -0.05, 0.05, -0.05, 0.05, -0.05, 0.05, -0.0, 0.0, 0.05, -0.05, 2.33, -2.32, -0.0, -0.0, -0.04, 0.04, -0.04, 0.04, -0.06, 0.08, 0.0, 0.11, 0.08, -0.12, 2.58, -2.28, -0.2, -0.42, -0.04, 0.21, -0.05, 0.18, 0.01, -0.0, 0.18, -0.0, -0.0, -0.0, -0.0, -0.0, -0.0, -0.0, -0.0, -0.0, 0.0, -0.0, 0.0, 0.0, -0.0, 0.0, -0.0, 0.0, 0.0, -0.0, 0.0, -0.0, 0.0, -0.0, -0.0, -0.0, 0.0, -0.0, -0.0, -0.01, -0.0, -0.0, -0.0, 0.0, -0.0, 0.0, 0.0, -0.0, 0.0, -0.0, 0.0, -0.0, 0.0, 0.0, -0.0, 0.0, 0.0, -0.0, -0.0, -0.0, 0.0, 0.0, -0.0, -0.0, 0.0, -0.0, 0.0, 0.0, 0.0, -0.0, 0.0], "structure": {"cell_A": [[5.674, 0.0, 0.0], [0.0, 8.024, 0.0], [0.0, 0.0, 56.0]], "symbols": "O Co O Co Co Co Co O O O O O O Co Co O O Co Co Co Co O O O O O O Co Co O O Co Co Co Co O O O O O O Co Co O O Co Co Co Co O O O O O O Co Co O O Co Co Co Co O O O O O O Co Co O O Co Co Co Co O O O O O O Co Co O O Co Co Co Co O O O O O O Co Co O O Co Co Co Co O O O O O Co O Ca F F Ca F F Ca F F Ca F F Ca F F Ca F F Ca F F Ca F F Ca F F Ca F F Ca F F Ca F F Ca F F Ca F F Ca F F Ca F F Ca F F Ca F F Ca F F Ca F F", "substrate_atoms": 112, "positions_from_the_learned_potential_A": [[0.0, 0.9, 7.28], [0.0, 7.02, 7.43], [0.0, 5.12, 7.57], [0.0, 2.01, 8.85], [2.84, 0.0, 8.85], [4.26, 5.01, 8.85], [1.42, 5.01, 8.85], [1.27, 6.92, 8.85], [1.56, 3.11, 8.85], [4.4, 6.92, 8.85], [4.11, 3.11, 8.85], [0.0, 5.12, 10.12], [2.84, 4.91, 10.12], [2.84, 3.01, 10.26], [0.0, 7.02, 10.26], [0.0, 0.9, 10.41], [2.84, 1.11, 10.41], [2.84, 6.02, 11.68], [0.0, 4.01, 11.68], [1.42, 1.0, 11.68], [4.26, 1.0, 11.68], [4.11, 2.91, 11.68], [4.4, 7.12, 11.68], [1.56, 2.91, 11.68], [1.27, 7.12, 11.68], [2.84, 1.11, 12.96], [0.0, 0.9, 12.96], [5.67, 7.02, 13.1], [2.84, 3.01, 13.1], [2.84, 4.91, 13.25], [0.0, 5.12, 13.25], [0.0, 2.01, 14.52], [2.84, 0.0, 14.52], [4.26, 5.01, 14.52], [1.42, 5.01, 14.52], [1.27, 6.92, 14.52], [1.56, 3.11, 14.52], [4.4, 6.92, 14.52], [4.11, 3.11, 14.52], [5.67, 5.12, 15.79], [2.84, 4.91, 15.79], [2.84, 3.01, 15.94], [5.67, 7.02, 15.94], [0.0, 0.9, 16.08], [2.84, 1.11, 16.08], [2.84, 6.02, 17.36], [5.67, 4.01, 17.36], [1.42, 1.0, 17.36], [4.26, 1.0, 17.36], [4.11, 2.91, 17.36], [4.4, 7.12, 17.36], [1.56, 2.91, 17.36], [1.27, 7.12, 17.36], [2.84, 1.11, 18.63], [5.67, 0.9, 18.63], [0.0, 7.02, 18.78], [2.84, 3.01, 18.78], [2.84, 4.91, 18.92], [5.67, 5.12, 18.92], [5.67, 2.01, 20.19], [2.84, 0.0, 20.19], [4.26, 5.01, 20.19], [1.42, 5.01, 20.19], [1.27, 6.92, 20.19], [1.56, 3.11, 20.19], [4.4, 6.92, 20.19], [4.11, 3.11, 20.19], [0.0, 5.12, 21.47], [2.84, 4.91, 21.47], [2.84, 3.01, 21.61], [0.0, 7.02, 21.61], [5.67, 0.9, 21.76], [2.84, 1.11, 21.76], [2.84, 6.02, 23.03], [0.0, 4.01, 23.03], [1.42, 1.0, 23.03], [4.26, 1.0, 23.03], [4.11, 2.91, 23.03], [4.4, 7.12, 23.03], [1.56, 2.91, 23.03], [1.27, 7.12, 23.03], [2.84, 1.11, 24.3], [0.0, 0.9, 24.3], [0.0, 7.02, 24.45], [2.84, 3.01, 24.45], [2.84, 4.91, 24.6], [0.0, 5.12, 24.6], [0.0, 2.01, 25.87], [2.84, 0.0, 25.87], [4.26, 5.01, 25.87], [1.42, 5.01, 25.87], [1.27, 6.92, 25.87], [1.56, 3.11, 25.87], [4.4, 6.92, 25.87], [4.11, 3.11, 25.87], [0.0, 5.12, 27.14], [2.84, 4.91, 27.14], [2.84, 3.01, 27.29], [0.0, 7.02, 27.29], [0.0, 0.9, 27.43], [2.84, 1.11, 27.43], [2.84, 6.02, 28.7], [0.0, 4.01, 28.7], [1.42, 1.0, 28.7], [4.26, 1.0, 28.7], [4.11, 2.91, 28.7], [4.4, 7.12, 28.7], [1.56, 2.91, 28.7], [1.27, 7.12, 28.7], [2.84, 1.11, 29.98], [2.84, 3.01, 30.12], [2.84, 4.91, 30.27], [0.85, 3.02, 48.54], [2.15, 1.02, 48.71], [5.23, 1.02, 48.72], [3.69, 1.02, 46.96], [5.07, 3.03, 46.84], [2.3, 3.03, 46.84], [0.85, 3.03, 44.99], [2.25, 1.02, 45.03], [5.14, 1.02, 45.03], [3.69, 1.02, 43.18], [5.08, 3.03, 43.18], [2.3, 3.03, 43.18], [0.85, 3.03, 41.33], [2.25, 1.02, 41.33], [5.14, 1.02, 41.33], [3.69, 1.02, 39.49], [5.08, 3.03, 39.49], [2.3, 3.03, 39.49], [0.85, 3.03, 37.65], [2.25, 1.02, 37.65], [5.14, 1.02, 37.65], [3.69, 1.04, 35.83], [5.09, 3.03, 35.8], [2.3, 3.03, 35.81], [0.88, 3.02, 33.94], [2.21, 1.1, 33.99], [5.09, 1.17, 33.88], [3.56, 0.86, 32.19], [1.75, 2.84, 31.76], [4.29, 3.01, 31.54], [0.85, 7.04, 48.54], [2.15, 5.03, 48.71], [5.23, 5.03, 48.72], [3.69, 5.03, 46.96], [5.07, 7.04, 46.84], [2.3, 7.04, 46.84], [0.85, 7.04, 44.99], [2.25, 5.03, 45.03], [5.14, 5.03, 45.03], [3.69, 5.03, 43.18], [5.08, 7.04, 43.18], [2.3, 7.04, 43.18], [0.85, 7.04, 41.33], [2.25, 5.03, 41.33], [5.14, 5.03, 41.33], [3.69, 5.03, 39.49], [5.08, 7.04, 39.49], [2.3, 7.04, 39.49], [0.85, 7.04, 37.65], [2.25, 5.03, 37.65], [5.14, 5.03, 37.65], [3.69, 5.01, 35.83], [5.05, 7.05, 35.74], [2.28, 7.02, 35.75], [0.81, 7.07, 33.91], [2.28, 4.91, 33.95], [5.19, 4.94, 33.91], [3.69, 5.27, 32.24], [4.98, 7.11, 32.19], [2.3, 7.06, 32.26]], "relaxed_positions_A": [[0.0, 0.9, 7.28], [0.0, 7.02, 7.43], [0.0, 5.12, 7.57], [0.0, 2.01, 8.85], [2.84, 0.0, 8.85], [4.26, 5.01, 8.85], [1.42, 5.01, 8.85], [1.27, 6.92, 8.85], [1.56, 3.11, 8.85], [4.4, 6.92, 8.85], [4.11, 3.11, 8.85], [0.0, 5.12, 10.12], [2.84, 4.91, 10.12], [2.84, 3.01, 10.26], [0.0, 7.02, 10.26], [0.0, 0.9, 10.41], [2.84, 1.11, 10.41], [2.84, 6.02, 11.68], [0.0, 4.01, 11.68], [1.42, 1.0, 11.68], [4.26, 1.0, 11.68], [4.11, 2.91, 11.68], [4.4, 7.12, 11.68], [1.56, 2.91, 11.68], [1.27, 7.12, 11.68], [2.84, 1.11, 12.96], [0.0, 0.9, 12.96], [5.67, 7.02, 13.1], [2.84, 3.01, 13.1], [2.84, 4.91, 13.25], [0.0, 5.12, 13.25], [0.0, 2.01, 14.52], [2.84, 0.0, 14.52], [4.26, 5.01, 14.52], [1.42, 5.01, 14.52], [1.27, 6.92, 14.52], [1.56, 3.11, 14.52], [4.4, 6.92, 14.52], [4.11, 3.11, 14.52], [5.67, 5.12, 15.79], [2.84, 4.91, 15.79], [2.84, 3.01, 15.94], [5.67, 7.02, 15.94], [0.0, 0.9, 16.08], [2.84, 1.11, 16.08], [2.84, 6.02, 17.36], [5.67, 4.01, 17.36], [1.42, 1.0, 17.36], [4.26, 1.0, 17.36], [4.11, 2.91, 17.36], [4.4, 7.12, 17.36], [1.56, 2.91, 17.36], [1.27, 7.12, 17.36], [2.84, 1.11, 18.63], [5.67, 0.9, 18.63], [0.0, 7.02, 18.78], [2.84, 3.01, 18.78], [2.84, 4.91, 18.92], [5.67, 5.12, 18.92], [5.67, 2.01, 20.19], [2.84, 0.0, 20.19], [4.26, 5.01, 20.19], [1.42, 5.01, 20.19], [1.27, 6.92, 20.19], [1.56, 3.11, 20.19], [4.4, 6.92, 20.19], [4.11, 3.11, 20.19], [0.0, 5.12, 21.47], [2.84, 4.91, 21.47], [2.84, 3.01, 21.61], [0.0, 7.02, 21.61], [5.67, 0.9, 21.76], [2.84, 1.11, 21.76], [2.84, 6.02, 23.03], [0.0, 4.01, 23.03], [1.42, 1.0, 23.03], [4.26, 1.0, 23.03], [4.11, 2.91, 23.03], [4.4, 7.12, 23.03], [1.56, 2.91, 23.03], [1.27, 7.12, 23.03], [2.84, 1.11, 24.3], [0.0, 0.9, 24.3], [0.0, 7.02, 24.45], [2.84, 3.01, 24.45], [2.84, 4.91, 24.6], [0.0, 5.12, 24.6], [-0.0, 1.99, 25.88], [2.84, -0.02, 25.85], [4.25, 5.02, 25.86], [1.42, 5.02, 25.86], [1.27, 6.91, 25.86], [1.56, 3.12, 25.87], [4.41, 6.91, 25.86], [4.11, 3.12, 25.87], [0.0, 5.12, 27.15], [2.84, 4.93, 27.13], [2.84, 3.02, 27.28], [0.01, 7.0, 27.32], [0.03, 0.88, 27.46], [2.83, 1.15, 27.34], [2.84, 6.05, 28.74], [0.02, 3.88, 28.57], [1.47, 0.94, 28.67], [4.26, 0.93, 28.67], [4.12, 2.87, 28.7], [4.34, 7.13, 28.6], [1.59, 2.87, 28.75], [1.37, 7.14, 28.59], [2.87, 1.06, 29.96], [2.88, 2.99, 30.11], [2.89, 4.84, 30.1], [0.83, 3.0, 48.43], [2.13, 1.0, 48.61], [5.21, 0.99, 48.61], [3.67, 1.0, 46.85], [5.05, 3.0, 46.73], [2.29, 3.0, 46.73], [0.84, 3.01, 44.88], [2.23, 1.0, 44.92], [5.12, 1.0, 44.92], [3.67, 1.0, 43.07], [5.06, 3.0, 43.07], [2.28, 3.0, 43.07], [0.84, 3.0, 41.22], [2.23, 1.0, 41.22], [5.12, 1.0, 41.22], [3.67, 1.0, 39.38], [5.06, 3.0, 39.38], [2.28, 3.0, 39.38], [0.84, 3.0, 37.54], [2.23, 1.0, 37.54], [5.12, 1.0, 37.54], [3.67, 1.02, 35.7], [5.07, 3.01, 35.72], [2.28, 3.0, 35.72], [0.85, 3.0, 33.83], [2.19, 1.07, 33.9], [5.08, 1.13, 33.81], [3.55, 0.81, 32.09], [1.75, 2.88, 31.7], [4.28, 2.99, 31.49], [0.83, 7.01, 48.43], [2.13, 5.01, 48.61], [5.21, 5.01, 48.61], [3.67, 5.01, 46.85], [5.05, 7.01, 46.73], [2.29, 7.01, 46.73], [0.84, 7.02, 44.88], [2.23, 5.01, 44.92], [5.12, 5.01, 44.92], [3.67, 5.01, 43.07], [5.06, 7.02, 43.07], [2.28, 7.02, 43.07], [0.84, 7.02, 41.22], [2.23, 5.01, 41.22], [5.12, 5.01, 41.22], [3.67, 5.01, 39.38], [5.06, 7.02, 39.38], [2.28, 7.02, 39.38], [0.84, 7.02, 37.54], [2.23, 5.01, 37.54], [5.12, 5.01, 37.54], [3.67, 4.99, 35.7], [5.03, 7.02, 35.66], [2.25, 7.0, 35.67], [0.78, 7.03, 33.81], [2.24, 4.89, 33.87], [5.14, 4.91, 33.82], [3.63, 5.23, 32.11], [4.95, 7.06, 32.12], [2.27, 7.01, 32.2]], "largest_force_eV_per_A": 0.03}, "notes_on_the_results": {"warnings": ["Alone, the slab of Co₃O₄ has states deep in its gap, as a face that isn't fully reconstructed does. Its bare levels, the dipole and the work may therefore be far from a real surface's, and so may the line-up where the crystals hardly bond.", "In the slab of CaF₂, the elements' potentials have shifted from the bulk's by amounts that differ by 0.28 eV, and their mean places its edges.", "The joined cell has rearranged, moving an atom of F in CaF₂ by 2.4 Å, and another search could end elsewhere."]}, "run_times": ["structure search with the learned potential PET-MAD and D3 (172 atoms): 384 s on 16 vCPUs (AMD EPYC).", "r²SCAN+rVV10 potentials and edges of a bulk crystal in our DFT code, 2 runs (3 to 14 atoms): 9 to 15 s each on 16 vCPUs (AMD EPYC, Intel Xeon).", "HSE06 band edges of a bulk crystal in our DFT code, 2 runs (3 to 14 atoms): 5 to 31 s each on 16 vCPUs (AMD EPYC, Intel Xeon).", "r²SCAN+rVV10 relaxation of a slab in our DFT code, 5 runs (60 to 172 atoms): 62 to 4,488 s each on 16 vCPUs (AMD EPYC, Intel Xeon).", "r²SCAN+rVV10 single point of a slab in our DFT code (172 atoms): 665 s on 60 vCPUs (AMD EPYC).", "r²SCAN+rVV10 single point of a slab in our DFT code, 2 runs (60 to 112 atoms): 45 to 987 s each on 16 vCPUs (Intel Xeon)."]}